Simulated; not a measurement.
{"property": "how strain changes a point defect's energies", "host": "zinc-blende BAs", "formula": "BAs", "defect": "C on a site of As paired with a vacancy of B", "symbol": "C_As–v_B", "method": "Plane-wave PAW DFT, in a supercell of 256 sites with one k-point away from Γ, Gaussian smearing of 0.01 eV and no symmetry, at 0 K and without vibrations, dispersion or spin–orbit coupling. Each charge starts from its own lowest site, structure and spin, which a search of many sites, rebonded shapes and random moves had found in r²SCAN and HSE06, without strain and with an older build. Other low shapes or spins were tried again here, and any that came lower was taken. HSE06 relaxed the atoms to 0.005 eV/Å without strain, and to 0.01 at each strain of the series. DD-r²SCAN and r²SCAN each moved the atoms again, without strain. Each method has its own lattice and elastic constants, and its cutoff's middle is 390 eV in HSE06, 450 eV in DD-r²SCAN and 450 eV in r²SCAN. DD-r²SCAN is a dielectric-dependent global hybrid on r²SCAN, whose 10.7% of exact exchange is the inverse of r²SCAN's optical permittivity. G₀W₀ gives only the slope of the host's gap, on r²SCAN's orbitals and lattice and among 6×6×6 k-points. Each relaxed cell was searched for lower electronic states, with an open shell's net spin held. A strained one starts from the unstrained structure and magnetic order, so another form may come lower under strain. Dipoles come from the stress less the perfect supercell's, averaged over the defect's own symmetry. Charged formation energies have Kumagai and Oba's correction, with r²SCAN's static permittivity and its slope in the strain. Their dipoles take the band edge's own slope, in place of the program's estimated offset.", "known_error": "Against measurements, and as a share of their mean size, HSE06 missed the volumes of 12 dopants in Si, Ge, GaAs and diamond by 20% on average, the pressure shifts of 16 levels in Si, Ge, GaAs and InP by 19%, and the traceless dipoles of 6 defects in Si and diamond by 26%, with every clear sign right. Most of those levels' shifts are largely the band's own. No other host was checked, and so no oxide or nitride.", "definitions": "Strain and stress are positive in tension. The conventional cell's a lies along x and its b in the plane of x and y, and tensors are listed as xx, yy, zz, yz, xz and xy. The elastic dipole is minus the formation energy's slope in the strain, with the atoms' chemical potentials fixed. The relaxation volume is that energy's slope in the pressure, where 1 Å³ is 6.24 meV/GPa. It's the crystal's change of volume at a fixed number of sites. An atom's listed neighbours are only its nearest, and may leave out bonds that are over about a tenth longer. So these volumes and the series leave out the new site that a vacancy's atom may take elsewhere, which its formation volume and enthalpy would include. A charged defect's values depend on where its electrons go, and have the Fermi level tied to the valence band's top unless they name the conduction band. Where a strain splits either edge, dipoles and slopes take its mean, while the series takes the highest valence state and the lowest conduction one. Under biaxial strain the crystal is a film on the named plane with a free face, and under uniaxial stress a bar along the named direction with free sides, both by linear elasticity. Slopes are for the printed orientation under each equivalent plane or direction. The series takes at each sign the one that lowers the energy most, as if the defect could turn. Each charge is oriented and turned by itself, so the difference of two charges' printed slopes needn't be a level's.", "notes": ["At the charge -1: Another spin lay close in the search, so the spin is uncertain.", "By the search it can also take the charge -3, at which it wasn't strained."], "host_crystal": {"space_group": "F-43m", "a_b_c_Å": {"HSE06": [4.771, 4.771, 4.771], "DD-r²SCAN": [4.773, 4.773, 4.773], "r²SCAN": [4.785, 4.785, 4.785]}, "volume_per_atom_Å3": {"HSE06": 13.58, "DD-r²SCAN": 13.6, "r²SCAN": 13.69}, "bulk_modulus_GPa": {"HSE06": 146, "DD-r²SCAN": 145, "r²SCAN": 140}, "elastic_constants_in_HSE06_GPa": {"C11": 296, "C12": 71, "C44": 160}, "band_gap_eV": {"HSE06": 1.82, "DD-r²SCAN": 1.87, "r²SCAN": 1.38}, "gap_under_pressure_meV_per_GPa": {"HSE06": -6.7, "DD-r²SCAN": -6.5, "r²SCAN": -7.0, "G₀W₀": -5.5}, "dipole_to_add_per_unit_charge_for_the_conduction_band_in_HSE06_eV": [-1.0, -1.0, -1.0, 0.0, 0.0, 0.0]}, "states": [{"charge": 0, "net_spin_μB": 2, "structure_in_HSE06": {"point_group_within_0.04_Å": "3m", "in_words": "One C has 3 B at 1.62 Å, and lies 0.52 Å from a site of As, which in the perfect crystal has 4 neighbours at a mean 2.07 Å. A site of B, which in the perfect crystal has 4 neighbours at a mean 2.07 Å, is empty, with 3 As at 2.04 Å and 1 C at 2.58 Å from its middle. The host's other largest moves are B by 0.33 Å, B by 0.33 Å and B by 0.33 Å. The largest moments, in μB, are 0.36 on As, 0.36 on As and 0.36 on As.", "nearest_atoms_Å": ["C 0.74 -0.74 -0.74", "B 1.49 0.49 -1.49", "B 1.49 -1.49 0.49", "B -0.49 -1.49 -1.49", "As -1.94 -0.41 1.94", "As 0.41 1.94 1.94", "As -1.94 1.94 -0.41"]}, "Bader_charges_and_volumes_in_HSE06": "C -1.83 e and 16.1 Å³; the perfect host's As -0.20 e and 18.5 Å³; the perfect host's B +0.20 e and 8.7 Å³", "elastic_dipole_eV": {"HSE06": [-11.3, -11.3, -11.3, 4.2, -4.2, -4.2], "DD-r²SCAN": [-11.2, -11.2, -11.2, 4.0, -4.0, -4.0], "r²SCAN": [-10.9, -10.9, -10.9, 3.8, -3.8, -3.8]}, "relaxation_volume_Å3": {"HSE06": -12.5, "DD-r²SCAN": -12.3, "r²SCAN": -12.4}, "slopes_of_the_formation_energy": {"meV_per_%_of_biaxial_strain": {"(0 0 1), (0 1 0), (1 0 0)": {"HSE06": 173, "DD-r²SCAN": 172, "r²SCAN": 168}}, "meV_per_%_of_strain_under_uniaxial_stress": {"[1 1 0], [0 1 -1], [1 0 1]": {"HSE06": 127, "DD-r²SCAN": 125, "r²SCAN": 122}, "[1 -1 0], [1 0 -1], [0 1 1]": {"HSE06": 42, "DD-r²SCAN": 43, "r²SCAN": 44}}}}, {"charge": -1, "net_spin_μB": 3, "structure_in_HSE06": {"point_group_within_0.04_Å": "3m", "in_words": "One C has 3 B at 1.63 Å, and lies 0.48 Å from a site of As, which in the perfect crystal has 4 neighbours at a mean 2.07 Å. A site of B, which in the perfect crystal has 4 neighbours at a mean 2.07 Å, is empty, with 3 As at 2.04 Å and 1 C at 2.54 Å from its middle. The host's other largest moves are B by 0.33 Å, B by 0.33 Å and B by 0.33 Å. The largest moments, in μB, are 0.49 on C, 0.37 on As, 0.37 on As and 0.37 on As.", "nearest_atoms_Å": ["C 0.73 -0.73 -0.73", "B -0.47 -1.51 -1.51", "B 1.51 0.47 -1.51", "B 1.51 -1.51 0.47", "As 0.41 1.92 1.92", "As -1.92 1.92 -0.41", "As -1.92 -0.41 1.92"]}, "Bader_charges_and_volumes_in_HSE06": "C -1.90 e and 16.4 Å³", "elastic_dipole_eV": {"HSE06": [-11.1, -11.1, -11.1, 5.4, -5.4, -5.4], "DD-r²SCAN": [-10.9, -10.9, -10.9, 5.4, -5.4, -5.4], "r²SCAN": [-10.7, -10.7, -10.7, 5.2, -5.2, -5.2]}, "relaxation_volume_Å3": {"HSE06": -12.2, "DD-r²SCAN": -12.1, "r²SCAN": -12.2}, "relaxation_volume_with_the_Fermi_level_at_the_conduction_band_Å3": {"HSE06": -11.1, "DD-r²SCAN": -11.0, "r²SCAN": -11.1}, "slopes_of_the_formation_energy": {"meV_per_%_of_biaxial_strain": {"(0 0 1), (0 1 0), (1 0 0)": {"HSE06": 169, "DD-r²SCAN": 168, "r²SCAN": 165}}, "meV_per_%_of_strain_under_uniaxial_stress": {"[1 1 0], [0 1 -1], [1 0 1]": {"HSE06": 138, "DD-r²SCAN": 137, "r²SCAN": 134}, "[1 -1 0], [1 0 -1], [0 1 1]": {"HSE06": 27, "DD-r²SCAN": 28, "r²SCAN": 28}}}}, {"charge": -2, "net_spin_μB": 2, "structure_in_HSE06": {"point_group_within_0.04_Å": "m", "in_words": "One C has 3 B at 1.63 Å, and lies 0.48 Å from a site of As, which in the perfect crystal has 4 neighbours at a mean 2.07 Å. A site of B, which in the perfect crystal has 4 neighbours at a mean 2.07 Å, is empty, with 3 As at 1.99 Å and 1 C at 2.54 Å from its middle. The host's other largest moves are B by 0.33 Å, B by 0.33 Å and B by 0.33 Å. The largest moments, in μB, are 0.49 on C, 0.28 on As and 0.26 on As.", "nearest_atoms_Å": ["C 0.73 -0.73 -0.73", "B -0.48 -1.51 -1.50", "B 1.50 0.48 -1.50", "B 1.50 -1.51 0.48", "As 0.39 1.94 1.84", "As -1.85 1.94 -0.39", "As -1.88 -0.41 1.88"]}, "Bader_charges_and_volumes_in_HSE06": "C -1.90 e and 16.2 Å³", "elastic_dipole_eV": {"HSE06": [-13.2, -8.0, -13.2, 2.3, -7.7, -2.3], "DD-r²SCAN": [-13.0, -7.7, -13.0, 2.2, -7.6, -2.2], "r²SCAN": [-12.7, -7.7, -12.7, 2.2, -7.3, -2.2]}, "relaxation_volume_Å3": {"HSE06": -12.6, "DD-r²SCAN": -12.4, "r²SCAN": -12.6}, "relaxation_volume_with_the_Fermi_level_at_the_conduction_band_Å3": {"HSE06": -10.5, "DD-r²SCAN": -10.4, "r²SCAN": -10.3}, "slopes_of_the_formation_energy": {"meV_per_%_of_biaxial_strain": {"(0 0 1), (1 0 0)": {"HSE06": 149, "DD-r²SCAN": 148, "r²SCAN": 146}, "(0 1 0)": {"HSE06": 226, "DD-r²SCAN": 224, "r²SCAN": 219}}, "meV_per_%_of_strain_under_uniaxial_stress": {"[1 1 0], [0 1 -1]": {"HSE06": 97, "DD-r²SCAN": 95, "r²SCAN": 94}, "[1 -1 0], [0 1 1]": {"HSE06": 50, "DD-r²SCAN": 50, "r²SCAN": 49}, "[1 0 -1]": {"HSE06": 32, "DD-r²SCAN": 33, "r²SCAN": 34}, "[1 0 1]": {"HSE06": 189, "DD-r²SCAN": 188, "r²SCAN": 181}}}}], "levels": [{"transition": "(0/-1)", "above_the_valence_band_eV": {"HSE06": 0.62, "DD-r²SCAN": 0.55, "r²SCAN": 0.39}, "growth_of_its_distance_from_the_valence_band_meV_per_GPa": {"HSE06": 2, "DD-r²SCAN": 2, "r²SCAN": 1}, "growth_of_its_distance_from_the_conduction_band_meV_per_GPa": {"HSE06": -8, "DD-r²SCAN": -8, "r²SCAN": -8}}, {"transition": "(-1/-2)", "above_the_valence_band_eV": {"HSE06": 1.11, "DD-r²SCAN": 1.09, "r²SCAN": 0.83}, "growth_of_its_distance_from_the_valence_band_meV_per_GPa": {"HSE06": -3, "DD-r²SCAN": -2, "r²SCAN": -2}, "growth_of_its_distance_from_the_conduction_band_meV_per_GPa": {"HSE06": -4, "DD-r²SCAN": -4, "r²SCAN": -5}}], "agreement_of_the_methods": "Each of the defect's volumes and slopes has 3 methods. Of the 19 that aren't close to zero, they agree on every sign, and their range is a median 3% of the largest size.", "series_in_HSE06": {"hydrostatic_pressure": {"volume_change_%": [-1.5, 0.0, 1.5], "pressure_GPa": [2.26, 0.0, -2.11], "band_gap_eV": [1.804, 1.819, 1.834], "charge_0": {"change_in_formation_energy_meV": [-178, 0, 162], "mean_distance_from_C_to_its_3_nearest_B_Å": [1.618, 1.623, 1.628], "mean_distance_from_an_empty_site_of_B_to_its_neighbours_Å": [2.153, 2.176, 2.2]}, "charge_-1": {"change_in_formation_energy_meV": [-175, 0, 158], "mean_distance_from_C_to_its_3_nearest_B_Å": [1.624, 1.629, 1.634], "mean_distance_from_an_empty_site_of_B_to_its_neighbours_Å": [2.138, 2.162, 2.186]}, "charge_-2": {"change_in_formation_energy_meV": [-181, 0, 164], "mean_distance_from_C_to_its_3_nearest_B_Å": [1.623, 1.628, 1.633], "mean_distance_from_an_empty_site_of_B_to_its_neighbours_Å": [2.104, 2.126, 2.149]}, "(0/-1)_above_the_valence_band_eV": [0.62, 0.617, 0.614], "(-1/-2)_above_the_valence_band_eV": [1.106, 1.112, 1.118]}, "biaxial_strain_on_(0 0 1)_unless_another_is_named": {"strain_%": [-2.0, -1.0, 0.0, 1.0, 2.0], "stress_GPa": [-7.17, -3.45, 0.0, 3.2, 6.18], "volume_change_per_unit_strain": 1.52, "band_gap_eV": [1.547, 1.685, 1.819, 1.603, 1.396], "rise_of_the_valence_top_beyond_its_mean_slope_meV": [111, 53, 0, 99, 195], "what_spin–orbit_coupling_would_add_to_that_rise_meV": [-2, -1, 0, -33, -47], "charge_0": {"change_in_formation_energy_meV": [-431, -194, 0, 152, 266], "mean_distance_from_C_to_its_3_nearest_B_Å": [1.611, 1.617, 1.623, 1.628, 1.633], "mean_distance_from_an_empty_site_of_B_to_its_neighbours_Å": [2.128, 2.153, 2.176, 2.2, 2.225]}, "charge_-1": {"change_in_formation_energy_meV": [-522, -240, 0, 52, 75], "mean_distance_from_C_to_its_3_nearest_B_Å": [1.618, 1.624, 1.629, 1.634, 1.639], "mean_distance_from_an_empty_site_of_B_to_its_neighbours_Å": [2.114, 2.138, 2.162, 2.186, 2.212]}, "charge_-2": {"plane": ["(0 1 0)", "(0 1 0)", null, "(0 0 1)", "(0 0 1)"], "change_in_formation_energy_meV": [-759, -353, 0, -78, -181], "mean_distance_from_C_to_its_3_nearest_B_Å": [1.617, 1.623, 1.628, 1.633, 1.637], "mean_distance_from_an_empty_site_of_B_to_its_neighbours_Å": [2.081, 2.103, 2.126, 2.15, 2.173]}, "(0/-1)_above_the_valence_band_eV": [0.527, 0.571, 0.617, 0.517, 0.426], "(-1/-2)_above_the_valence_band_eV": [0.875, 0.999, 1.112, 0.981, 0.856]}, "uniaxial_stress_along_[1 1 0]_unless_another_is_named": {"strain_%": [-1.0, 0.0, 1.0], "stress_GPa": [-3.36, 0.0, 3.17], "volume_change_per_unit_strain": 0.75, "band_gap_eV": [1.709, 1.819, 1.705], "rise_of_the_valence_top_beyond_its_mean_slope_meV": [70, 0, 48], "what_spin–orbit_coupling_would_add_to_that_rise_meV": [-26, 0, -14], "charge_0": {"direction": ["[1 1 0]", null, "[1 -1 0]"], "change_in_formation_energy_meV": [-135, 0, 31], "mean_distance_from_C_to_its_3_nearest_B_Å": [1.618, 1.623, 1.624], "mean_distance_from_an_empty_site_of_B_to_its_neighbours_Å": [2.166, 2.176, 2.189]}, "charge_-1": {"direction": ["[1 1 0]", null, "[1 -1 0]"], "change_in_formation_energy_meV": [-218, 0, -28], "mean_distance_from_C_to_its_3_nearest_B_Å": [1.625, 1.629, 1.629], "mean_distance_from_an_empty_site_of_B_to_its_neighbours_Å": [2.151, 2.162, 2.174]}, "charge_-2": {"direction": ["[1 0 1]", null, "[1 0 -1]"], "change_in_formation_energy_meV": [-341, 0, -74], "mean_distance_from_C_to_its_3_nearest_B_Å": [1.624, 1.628, 1.629], "mean_distance_from_an_empty_site_of_B_to_its_neighbours_Å": [2.116, 2.126, 2.138]}, "(0/-1)_above_the_valence_band_eV": [0.534, 0.617, 0.558], "(-1/-2)_above_the_valence_band_eV": [0.989, 1.112, 1.067]}}, "run_times": ["HSE06 relaxation and search for lower states of the perfect supercell, in the DFT code (256 atoms): 41 s on one H200.", "HSE06 relaxation and search for lower states, in the DFT code, 3 runs (255 atoms): 58 to 64 s each on one H100.", "HSE06 relaxations and searches for lower states under strain of the perfect supercell, in the DFT code, 4 runs (256 atoms): 72 to 138 s each on one H200.", "HSE06 relaxations and searches for lower states under strain, in the DFT code, 3 runs (255 atoms): 309 to 382 s each on one H100.", "r²SCAN relaxation and search for lower states of the perfect supercell, in the DFT code (256 atoms): 276 s on 16 vCPUs (AMD EPYC).", "r²SCAN relaxation, in the DFT code, 2 runs (255 atoms): 241 to 295 s each on 16 vCPUs (AMD EPYC 9755).", "HSE06 relaxation, in the DFT code, 2 runs (255 atoms): 21 to 23 s each on one H100.", "HSE06 relaxations and searches for lower states under strain of the perfect supercell, in the DFT code, 3 runs (256 atoms): 84 to 144 s each on one H100.", "DD-r²SCAN relaxation and search for lower states of the perfect supercell, in the DFT code (256 atoms): 54 s on one H200.", "DD-r²SCAN relaxation and search for lower states, in the DFT code, 3 runs (255 atoms): 71 to 94 s each on one H100.", "r²SCAN relaxation and search for lower states, in the DFT code, 3 runs (255 atoms): 808 to 983 s each on 16 vCPUs (AMD EPYC 9755)."]}